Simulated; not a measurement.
{"formula": "Sr2PdP3", "space_group": "P2_1/c", "property": "plasma frequency and Fermi velocity", "method": {"name": "r²SCAN", "program": "The DFT code and BoltzTraP2 26.3.1", "known_error": "In our tests on 28 metals, its plasma frequencies missed the measured ones by 13% in the median and were mostly too high, most of all in the magnets Fe and FeSn, at 1.7 and 2.6 times the measured."}, "notes": ["BoltzTraP2 interpolated the bands from 2187 irreducible k-points. The sums over the Fermi surface are at 300 K, without spin–orbit coupling. The plasma frequency is Drude's, unscreened. All electrons are taken to have one mean free path λ, which isn't calculated. Correlations that make electrons heavier are left out."], "values": {"plasma_frequency_eV": 1.72, "rms_fermi_velocity_1e5_m_per_s": 2.38, "resistivity_times_mean_free_path_1e-16_ohm_m2": 44.3, "lowest_plasma_frequency_eV": 1.09, "highest_plasma_frequency_eV": 2.33, "resistivity_times_mean_free_path_along_best_axis_1e-16_ohm_m2": 27.3, "resistivity_times_mean_free_path_along_worst_axis_1e-16_ohm_m2": 89.4}, "structure": {"cell": {"a": 6.226, "b": 7.064, "c": 12.333, "beta": 93.21}, "sites": [["Sr", "4e", 0.124, 0.2397, 0.1684], ["Sr", "4e", 0.345, 0.7505, 0.5615], ["Pd", "4e", 0.3753, 0.5894, 0.3109], ["P", "4e", 0.1656, 0.1162, 0.9132], ["P", "4e", 0.178, 0.0762, 0.4074], ["P", "4e", 0.407, 0.5801, 0.8075]], "relaxed_in": "r²SCAN", "starting_structure": "a guess, made by putting other elements into another crystal's structure, and relaxing or resizing it with learned potentials"}, "ground_state": {"method": "r²SCAN", "program": "dft", "energy_above_hull_meV_per_atom": 7, "magnetic_order": "none"}, "notes_on_the_results": {"notes": ["The plasma frequency is 2.33 eV along b, 1.51 at 18° from [10−1] and 1.09 at 18° from [101], with a root mean square of 1.72. On their own k-mesh, these sums have 0.45 states per eV and atom at the Fermi level.", "The resistivity times λ is 27.3 × 10⁻¹⁶ Ω m² along b, 50.3 at 20° from [10−1] and 89.4 at 17° from [101], with a harmonic mean of 44.3."]}, "run_times": {"this_property": ["r²SCAN single point with band energies, 11 runs (24 atoms, 90 k-points): from 25 s (bands at 48 k-points) to 2.1 min (bands at 846 k-points) on 16 vCPUs, summing to 11 min.", "BoltzTraP2, band interpolation and Boltzmann transport, 5 runs (24 atoms, 7 bands): from 3 s (48 irreducible k-points) to 23 s (2,187 irreducible k-points) on 4 vCPUs (AMD EPYC), summing to 40 s.", "Together these used 3.0 vCPU-hours."]}}